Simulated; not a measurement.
{"material": "amorphous As₃₇Ge₂₀Se₂₉.₂Te₁₃.₈", "family": "chalcogenide glasses", "design": {"Ge": 20, "As": 37, "Sb": 0, "Si": 0, "Ga": 0, "chalcogens": {"Se": 68, "Te": 32}}, "nominal_atomic_percent": {"As": 37, "Ge": 20, "Se": 29.24, "Te": 13.76}, "method": "One small cell of this glass, which a learned potential quenched from the melt. r²SCAN-D3 in the DFT code relaxed the atoms without spin, in a cell whose volume the potential had set, and HSE06 was run on the result. A gap lies between a cell's highest filled and lowest empty levels at Γ. The gap without tail states leaves about four orbitals per hundred atoms out of each band. The formation energy is from the elements' crystals, with no correction. The quench is many orders of magnitude faster than any real melt's, and the glass has no hydrogen or pores, so a deposited film may be denser or lighter. This composition may crystallise or unmix when it is really melted. In tests r²SCAN-D3 lowered the potential's resting cells by 20 to 75 meV/atom, so the potential's structures are approximate.", "check_against_measurements": "None of these values has been checked against measurements.", "atoms_in_the_cell": {"As": 30, "Ge": 16, "Se": 24, "Te": 11}, "shows_crystalline_order": false, "formation_energy_ev_per_atom": -0.005, "r2scan_gap_ev": 0.728, "r2scan_gap_without_tail_states_ev": 1.407, "hse06_gap_ev": 1.049, "hse06_gap_without_tail_states_ev": 1.818, "relaxation": {"converged": true, "steps": 27, "energy_change_ev": -2.191, "largest_force_left_ev_per_angstrom": 0.045}, "structure_from_the_learned_potential": {"cubic_cell_side_angstrom": 13.424, "positions_angstrom": {"As": [[13.022, 6.14, 6.657], [5.316, 1.002, 10.081], [6.023, 7.207, 3.801], [3.581, 3.789, 1.089], [13.37, 0.415, 12.361], [7.921, 4.081, 10.821], [8.408, 9.391, 13.237], [0.059, 6.79, 12.267], [1.397, 11.686, 1.77], [9.691, 2.157, 6.133], [4.81, 8.601, 11.483], [8.974, 13.029, 11.142], [9.245, 7.319, 5.828], [1.82, 2.08, 1.424], [2.574, 2.189, 7.739], [9.856, 3.211, 9.472], [1.272, 10.184, 13.204], [3.341, 7.164, 0.576], [8.319, 9.61, 5.633], [3.825, 12.006, 1.248], [5.077, 2.275, 12.262], [7.028, 6.704, 6.876], [3.309, 5.725, 2.605], [6.022, 8.718, 5.81], [2.576, 6.715, 9.52], [2.746, 5.163, 12.668], [1.468, 9.845, 3.47], [11.288, 7.967, 12.432], [0.956, 7.991, 0.857], [7.688, 0.766, 9.299]], "Ge": [[12.326, 10.196, 12.496], [7.851, 10.839, 11.266], [12.927, 4.283, 8.225], [5.016, 4.803, 11.657], [7.021, 7.609, 12.189], [7.088, 2.235, 0.25], [10.916, 10.058, 2.405], [1.443, 5.268, 5.298], [8.608, 11.053, 7.675], [6.654, 0.397, 2.711], [12.668, 2.887, 4.364], [10.294, 1.279, 2.438], [3.354, 0.707, 13.419], [8.617, 10.392, 3.273], [1.518, 7.509, 7.45], [11.009, 12.58, 9.821]], "Se": [[8.357, 6.444, 10.566], [0.946, 5.498, 2.965], [11.484, 4.913, 9.999], [6.675, 2.772, 2.544], [9.019, 4.078, 7.404], [10.614, 12.315, 7.485], [1.095, 8.249, 10.663], [10.142, 3.364, 4.082], [1.536, 3.691, 9.311], [12.476, 0.701, 3.345], [2.399, 3.075, 5.453], [9.028, 3.301, 12.832], [8.562, 9.465, 9.437], [6.769, 12.551, 7.76], [0.189, 2.668, 13.184], [3.098, 6.933, 5.774], [12.373, 1.062, 10.257], [7.293, 13.3, 0.46], [6.902, 9.986, 1.616], [6.233, 5.226, 5.163], [2.165, 13.388, 11.495], [4.609, 8.005, 9.176], [4.528, 12.949, 3.346], [12.396, 10.709, 10.185]], "Te": [[10.945, 11.858, 0.499], [8.688, 12.953, 4.144], [12.27, 2.009, 6.986], [1.215, 10.091, 7.572], [12.493, 10.376, 4.429], [11.355, 7.576, 1.602], [6.272, 5.808, 0.468], [2.775, 10.983, 5.492], [8.623, 6.914, 3.305], [5.009, 3.005, 8.403], [5.266, 11.155, 11.246]]}}, "structure_relaxed_by_dft": {"cubic_cell_side_angstrom": 13.424, "positions_angstrom": {"As": [[13.081, 6.118, 6.628], [5.239, 0.923, 10.13], [7.77, 7.074, 3.646], [3.583, 3.836, 1.128], [13.302, 0.528, 12.472], [7.884, 4.04, 10.809], [8.365, 9.365, 13.014], [13.373, 6.921, 12.293], [1.423, 11.798, 1.597], [9.643, 2.178, 6.09], [4.709, 8.459, 11.437], [8.66, 13.056, 11.209], [9.548, 7.351, 7.055], [1.825, 2.128, 1.524], [2.398, 2.04, 7.679], [9.771, 3.263, 9.37], [1.415, 10.203, 13.097], [3.224, 7.19, 0.586], [9.29, 9.553, 5.894], [3.892, 12.116, 1.133], [5.026, 2.378, 12.195], [7.058, 6.959, 7.003], [3.321, 5.777, 2.634], [7.034, 8.916, 5.185], [2.466, 6.715, 9.589], [2.606, 5.136, 12.721], [1.408, 9.918, 3.277], [11.261, 8.193, 12.256], [0.92, 8.073, 0.845], [7.582, 0.73, 9.26]], "Ge": [[12.42, 10.335, 12.587], [7.629, 10.839, 11.201], [12.91, 4.297, 8.215], [4.846, 4.954, 11.559], [6.97, 7.538, 12.127], [7.048, 2.116, 0.175], [10.63, 9.856, 2.377], [1.522, 5.257, 5.325], [8.66, 11.099, 7.683], [6.608, 0.311, 2.699], [12.528, 2.915, 4.347], [10.364, 1.042, 2.466], [3.283, 0.836, 13.355], [8.224, 10.213, 3.162], [1.578, 7.459, 7.449], [10.826, 12.767, 10.067]], "Se": [[8.379, 6.369, 10.553], [0.96, 5.539, 3.05], [11.36, 5.019, 9.857], [6.737, 2.684, 2.466], [8.779, 4.071, 7.311], [10.556, 12.583, 7.713], [0.756, 8.222, 10.425], [9.904, 3.176, 3.935], [1.524, 3.617, 9.261], [12.504, 0.634, 3.551], [2.207, 2.953, 5.42], [9.019, 3.152, 12.767], [8.578, 9.533, 9.453], [6.741, 12.509, 7.681], [0.118, 2.746, 13.371], [3.219, 6.834, 5.836], [12.044, 1.347, 10.584], [7.124, 13.16, 0.453], [6.734, 9.941, 1.237], [6.671, 5.53, 5.148], [2.053, 0.213, 11.423], [4.496, 7.934, 9.13], [4.397, 13.078, 3.313], [12.34, 10.991, 10.295]], "Te": [[10.884, 11.814, 0.605], [8.634, 12.802, 4.078], [12.228, 2.07, 7.014], [1.128, 10.045, 7.445], [12.402, 10.137, 4.303], [10.763, 7.442, 1.281], [6.289, 5.747, 0.425], [2.724, 10.871, 5.405], [10.183, 6.703, 4.62], [4.915, 2.692, 8.232], [5.041, 11.033, 11.161]]}}, "run_times": ["a learned potential's quench at 0.5 K/ps in LAMMPS, 4 melts to a run, 4 runs (400 atoms): 7,648 to 9,398 s each on 4 vCPUs (AMD EPYC).", "a learned potential's quench of 6 small cells in LAMMPS (81 atoms): 241 s on 4 vCPUs (AMD EPYC).", "r²SCAN-D3 relaxation, 6 runs (78 to 81 atoms): 102 to 432 s each on 16 vCPUs (AMD EPYC, Intel Xeon).", "r²SCAN-D3 single point, 6 runs (78 to 81 atoms): 10 to 18 s each on 16 vCPUs (AMD EPYC, Intel Xeon).", "HSE06 single point, 6 runs (78 to 81 atoms): 29 to 73 s each on 16 vCPUs (AMD EPYC, Intel Xeon)."]}